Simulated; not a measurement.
{"series": "Adsorption of the methylchlorosilanes on amorphous HfO₂ with 6.7 OH per nm²", "what_changes": "the number of Cl", "about": "These values are gathered from the members' own records, and the series may have further members that aren't given here. A pair of members is compared in the methods that have both. The methods disagree on it if two put it in opposite orders, each by more than any stated margin, and it's otherwise too close to tell if one is within that margin. Signs are counted likewise. A percentage is null where the mean size is within the margin. Agreement between methods doesn't show that they're right.", "quantities": [{"quantity": "adsorption energy, in eV", "methods_and_checks": ["Plane-wave PAW DFT, with one adsorbate in a periodic slab's cell. A learned potential proposed the poses, r²SCAN+rVV10 relaxed the best, and the other functionals took its lowest structure, which they relaxed again on metals and left as it was elsewhere, so another form may be lower in them. Each value is for the lowest structure found in which the adsorbate stays whole, counted from the clean slab and the free adsorbate, and is negative for binding. A member that reacted in every start, or in effect in its lowest structure, is missing. Reactions weren't searched for and no barrier was calculated, so a member with no remark on a lower product may be only metastable too. Members can also differ in their cell, as each one's coverage shows, and unlike surfaces in their slab's thickness and in how fully they're ended."], "members": [{"member": "SiMe4", "note": "0.8 per nm²; no bond to the surface, reaching below the outermost atoms; its class is unchecked against measurements", "r²SCAN+rVV10": -0.66, "rev-vdW-DF2": -0.54, "RPBE-D3": -0.75, "HSE06-D3": -0.85, "ωB97M-V": -0.72}, {"member": "SiMe3Cl", "note": "0.8 per nm²; Cl bonded to the surface's Hf at 3.07 Å, reaching below the outermost atoms; its class is unchecked against measurements", "r²SCAN+rVV10": -0.86, "rev-vdW-DF2": -0.72, "RPBE-D3": -0.82, "HSE06-D3": -1.03, "ωB97M-V": -0.94}, {"member": "SiMe2Cl2", "note": "0.8 per nm²; Si bonded to the surface's O at 1.66 Å, with 1 Hf–O and 1 O–H bonds of the slab opened, reaching below the outermost atoms; the search also met a lower product of a reaction, at -1.83 eV in r²SCAN+rVV10; its class is unchecked against measurements", "r²SCAN+rVV10": -0.99, "rev-vdW-DF2": -0.76, "RPBE-D3": -0.69, "HSE06-D3": -1.12, "ωB97M-V": -1.1}, {"member": "SiMeCl3", "note": "0.8 per nm²; Si bonded to the surface's O at 1.64 Å, hydrogen-bonded, with 1 Hf–O and 1 O–H bonds of the slab opened, reaching below the outermost atoms; the search also met a lower product of a reaction, at -2.03 eV in r²SCAN+rVV10; its class is unchecked against measurements", "r²SCAN+rVV10": -1.12, "rev-vdW-DF2": -0.9, "RPBE-D3": -0.8, "HSE06-D3": -1.27, "ωB97M-V": -1.2}, {"member": "SiCl4", "note": "0.8 per nm²; Cl bonded to the surface's Hf at 2.67 Å, hydrogen-bonded; the search also met a lower product of a reaction, at -2.05 eV in r²SCAN+rVV10; its class is unchecked against measurements", "r²SCAN+rVV10": -1.48, "rev-vdW-DF2": -1.16, "RPBE-D3": -0.89, "HSE06-D3": -1.66, "ωB97M-V": -1.53}], "agreement": {"margin": 0.05, "all methods": {"on_each_member's_sign": {"agree": 5, "disagree": 0}, "on_each_pair's_order": {"agree": 6, "disagree": 2, "too_close_to_tell": 2}}, "rev-vdW-DF2 against r²SCAN+rVV10": {"on_each_member's_sign": {"agree": 5, "disagree": 0}, "on_each_pair's_order": {"agree": 9, "disagree": 0, "too_close_to_tell": 1}, "mean_difference": 0.206, "mean_absolute_difference_as_percent_of_the_mean_size": 20.2, "mean_absolute_difference_in_changes_between_members_as_percent_of_their_mean_size": 25.8}, "RPBE-D3 against r²SCAN+rVV10": {"on_each_member's_sign": {"agree": 5, "disagree": 0}, "on_each_pair's_order": {"agree": 6, "disagree": 2, "too_close_to_tell": 2}, "mean_difference": 0.232, "mean_absolute_difference_as_percent_of_the_mean_size": 26.2, "mean_absolute_difference_in_changes_between_members_as_percent_of_their_mean_size": 86.3}, "HSE06-D3 against r²SCAN+rVV10": {"on_each_member's_sign": {"agree": 5, "disagree": 0}, "on_each_pair's_order": {"agree": 10, "disagree": 0}, "mean_difference": -0.164, "mean_absolute_difference_as_percent_of_the_mean_size": 16.0, "mean_absolute_difference_in_changes_between_members_as_percent_of_their_mean_size": 7.9}, "ωB97M-V against r²SCAN+rVV10": {"on_each_member's_sign": {"agree": 5, "disagree": 0}, "on_each_pair's_order": {"agree": 10, "disagree": 0}, "mean_difference": -0.076, "mean_absolute_difference_as_percent_of_the_mean_size": 7.4, "mean_absolute_difference_in_changes_between_members_as_percent_of_their_mean_size": 7.4}}}]}